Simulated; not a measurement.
{"series": "Ordered monolayers: R–OH → RO* + ½ H₂; bare RuAl(110); 5.32 molecules per nm²", "what_changes": "the tail", "about": "These values are gathered from the members' own records, and the series may have further members that aren't given here. A pair of members is compared in the methods that have both. The methods disagree on it if two put it in opposite orders, each by more than any stated margin, and it's otherwise too close to tell if one is within that margin. Signs are counted likewise. A percentage is null where the mean size is within the margin. Agreement between methods doesn't show that they're right.", "quantities": [{"quantity": "the energy of the equation, per molecule, in eV", "methods_and_checks": ["Plane-wave PAW DFT in VASP 6.6.1, at 0 K with no vibrations. rev-vdW-DF2 relaxed the structures, and r²SCAN+rVV10, optB88-vdW and BEEF-vdW are single points on those. These calculations missed our marks against measured monolayers, as their changes of work function are off by 69 to 87%, mostly too negative, and their energies are unchecked. A second, harder search of 55 random layers found a packing over 0.1 eV lower for 3 of them, by up to 0.3 eV (16%). It moved their changes of work function, which depend strongly on the packing, by about 0.14 eV (12%) on average, and by up to 1.6 eV."], "members": [{"member": "R = octyl", "rev-vdW-DF2": -1.62, "r²SCAN+rVV10": -1.67, "optB88-vdW": -1.95, "BEEF-vdW": -1.05}, {"member": "R = dodecyl", "rev-vdW-DF2": -1.89, "r²SCAN+rVV10": -1.91, "optB88-vdW": -2.36, "BEEF-vdW": -1.33}, {"member": "R = octadecyl", "rev-vdW-DF2": -2.49, "r²SCAN+rVV10": -2.57, "optB88-vdW": -3.18, "BEEF-vdW": -1.7}], "agreement": {"margin": 0.1, "all methods": {"on_each_member's_sign": {"agree": 3, "disagree": 0}, "on_each_pair's_order": {"agree": 3, "disagree": 0}}, "r²SCAN+rVV10 against rev-vdW-DF2": {"on_each_member's_sign": {"agree": 3, "disagree": 0}, "on_each_pair's_order": {"agree": 3, "disagree": 0}, "mean_difference": -0.05, "mean_absolute_difference_as_percent_of_the_mean_size": 2.5, "mean_absolute_difference_in_changes_between_members_as_percent_of_their_mean_size": 6.9}, "optB88-vdW against rev-vdW-DF2": {"on_each_member's_sign": {"agree": 3, "disagree": 0}, "on_each_pair's_order": {"agree": 3, "disagree": 0}, "mean_difference": -0.497, "mean_absolute_difference_as_percent_of_the_mean_size": 24.8, "mean_absolute_difference_in_changes_between_members_as_percent_of_their_mean_size": 41.4}, "BEEF-vdW against rev-vdW-DF2": {"on_each_member's_sign": {"agree": 3, "disagree": 0}, "on_each_pair's_order": {"agree": 3, "disagree": 0}, "mean_difference": 0.64, "mean_absolute_difference_as_percent_of_the_mean_size": 32.0, "mean_absolute_difference_in_changes_between_members_as_percent_of_their_mean_size": 26.4}}}, {"quantity": "the change of work function, in eV", "methods_and_checks": ["Plane-wave PAW DFT in VASP 6.6.1, at 0 K with no vibrations. rev-vdW-DF2 relaxed the structures, and r²SCAN+rVV10, optB88-vdW and BEEF-vdW are single points on those. These calculations missed our marks against measured monolayers, as their changes of work function are off by 69 to 87%, mostly too negative, and their energies are unchecked. A second, harder search of 55 random layers found a packing over 0.1 eV lower for 3 of them, by up to 0.3 eV (16%). It moved their changes of work function, which depend strongly on the packing, by about 0.14 eV (12%) on average, and by up to 1.6 eV."], "members": [{"member": "R = octyl", "rev-vdW-DF2": -2.18, "r²SCAN+rVV10": -2.22, "optB88-vdW": -2.16, "BEEF-vdW": -2.1}, {"member": "R = dodecyl", "rev-vdW-DF2": -2.18, "r²SCAN+rVV10": -2.22, "optB88-vdW": -2.16, "BEEF-vdW": -2.09}, {"member": "R = octadecyl", "rev-vdW-DF2": -2.2, "r²SCAN+rVV10": -2.25, "optB88-vdW": -2.18, "BEEF-vdW": -2.12}], "agreement": {"margin": 0.3, "all methods": {"on_each_member's_sign": {"agree": 3, "disagree": 0}, "on_each_pair's_order": {"agree": 0, "disagree": 0, "too_close_to_tell": 3}}, "r²SCAN+rVV10 against rev-vdW-DF2": {"on_each_member's_sign": {"agree": 3, "disagree": 0}, "on_each_pair's_order": {"agree": 0, "disagree": 0, "too_close_to_tell": 3}, "mean_difference": -0.0433, "mean_absolute_difference_as_percent_of_the_mean_size": 2.0, "mean_absolute_difference_in_changes_between_members_as_percent_of_their_mean_size": null}, "optB88-vdW against rev-vdW-DF2": {"on_each_member's_sign": {"agree": 3, "disagree": 0}, "on_each_pair's_order": {"agree": 0, "disagree": 0, "too_close_to_tell": 3}, "mean_difference": 0.02, "mean_absolute_difference_as_percent_of_the_mean_size": 0.9, "mean_absolute_difference_in_changes_between_members_as_percent_of_their_mean_size": null}, "BEEF-vdW against rev-vdW-DF2": {"on_each_member's_sign": {"agree": 3, "disagree": 0}, "on_each_pair's_order": {"agree": 0, "disagree": 0, "too_close_to_tell": 3}, "mean_difference": 0.0833, "mean_absolute_difference_as_percent_of_the_mean_size": 3.8, "mean_absolute_difference_in_changes_between_members_as_percent_of_their_mean_size": null}}}]}